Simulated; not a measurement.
{"material": "amorphous As₅₆Te₄₄", "family": "chalcogenide glasses", "design": {"Ge": 0, "As": 56, "Sb": 0, "Si": 0, "Ga": 0, "chalcogens": {"Te": 100}}, "nominal_atomic_percent": {"As": 56, "Te": 44.0}, "method": "One small cell of this glass, which a learned potential quenched from the melt. r²SCAN-D3 in the DFT code relaxed the atoms without spin, in a cell whose volume the potential had set, and HSE06 was run on the result. A gap lies between a cell's highest filled and lowest empty levels at Γ. The gap without tail states leaves about four orbitals per hundred atoms out of each band. The formation energy is from the elements' crystals, with no correction. The quench is many orders of magnitude faster than any real melt's, and the glass has no hydrogen or pores, so a deposited film may be denser or lighter. This composition may crystallise or unmix when it is really melted. In tests r²SCAN-D3 lowered the potential's resting cells by 20 to 75 meV/atom, so the potential's structures are approximate.", "check_against_measurements": "None of these values has been checked against measurements.", "atoms_in_the_cell": {"As": 46, "Te": 36}, "shows_crystalline_order": false, "formation_energy_ev_per_atom": 0.118, "r2scan_gap_ev": 0.538, "r2scan_gap_without_tail_states_ev": 1.003, "hse06_gap_ev": 0.77, "hse06_gap_without_tail_states_ev": 1.329, "relaxation": {"converged": true, "steps": 25, "energy_change_ev": -3.008, "largest_force_left_ev_per_angstrom": 0.062}, "structure_from_the_learned_potential": {"cubic_cell_side_angstrom": 13.638, "positions_angstrom": {"As": [[7.645, 9.498, 0.359], [10.711, 8.421, 11.081], [7.427, 9.498, 11.516], [12.323, 4.189, 10.502], [6.62, 2.357, 3.596], [8.574, 10.322, 4.605], [10.879, 10.557, 9.85], [12.937, 5.071, 0.51], [2.249, 10.189, 4.801], [0.009, 10.791, 1.46], [4.983, 9.174, 10.905], [10.281, 4.293, 9.053], [6.349, 0.685, 11.725], [8.357, 13.514, 6.975], [10.88, 2.298, 7.685], [13.527, 4.514, 7.44], [8.543, 7.691, 10.156], [2.851, 6.905, 12.614], [5.953, 4.61, 4.492], [5.873, 7.809, 0.704], [12.889, 1.589, 4.97], [2.997, 13.477, 7.609], [12.484, 11.38, 3.576], [4.018, 9.046, 13.206], [10.404, 10.257, 2.775], [6.773, 2.425, 13.472], [13.452, 9.227, 8.523], [9.516, 0.656, 9.036], [12.544, 7.173, 9.555], [0.975, 9.931, 10.636], [9.13, 2.158, 5.912], [12.81, 1.954, 11.464], [3.255, 11.141, 8.374], [9.541, 3.704, 12.627], [11.483, 5.98, 7.637], [11.629, 3.633, 2.125], [13.208, 13.142, 6.318], [2.637, 0.251, 3.582], [7.983, 13.189, 1.433], [4.742, 11.586, 10.314], [6.189, 3.526, 6.754], [1.857, 12.587, 5.558], [5.46, 1.432, 5.618], [1.198, 5.888, 9.052], [13.627, 8.39, 2.06], [11.279, 5.424, 12.346]], "Te": [[0.628, 0.508, 8.505], [5.576, 8.535, 3.231], [7.389, 2.062, 9.686], [6.134, 11.658, 0.331], [10.823, 1.412, 13.056], [5.115, 11.053, 6.448], [5.163, 6.044, 9.359], [5.527, 4.361, 12.121], [0.442, 7.961, 12.417], [8.203, 7.219, 6.778], [0.688, 5.172, 5.013], [11.083, 8.006, 1.523], [10.155, 11.864, 0.732], [0.33, 1.006, 2.635], [8.818, 11.807, 11.059], [13.351, 9.175, 4.728], [2.86, 5.546, 1.274], [1.977, 7.935, 7.651], [4.9, 1.954, 1.639], [7.152, 12.363, 3.821], [7.744, 6.2, 12.201], [12.7, 11.538, 11.456], [7.053, 11.222, 8.495], [10.501, 1.003, 4.007], [9.161, 4.355, 1.543], [3.221, 7.106, 3.542], [11.686, 5.309, 4.188], [2.781, 12.619, 11.933], [3.827, 1.482, 11.459], [3.062, 2.421, 5.107], [8.353, 5.726, 4.397], [2.498, 11.003, 2.272], [3.852, 4.076, 7.901], [5.453, 7.588, 7.003], [0.885, 3.264, 13.036], [10.093, 11.596, 6.372]]}}, "structure_relaxed_by_dft": {"cubic_cell_side_angstrom": 13.638, "positions_angstrom": {"As": [[7.612, 9.643, 0.631], [11.052, 8.49, 11.077], [7.669, 9.592, 11.737], [12.277, 3.953, 10.442], [6.915, 2.688, 3.472], [8.659, 10.469, 4.635], [10.968, 10.626, 9.851], [12.859, 4.667, 0.389], [2.195, 9.231, 4.774], [13.555, 10.639, 1.624], [5.367, 9.049, 11.002], [10.366, 4.364, 8.897], [6.397, 0.997, 11.716], [8.351, 0.047, 6.91], [10.951, 2.249, 7.751], [13.549, 4.523, 7.124], [8.834, 7.955, 10.234], [2.95, 7.185, 12.348], [6.084, 4.842, 4.439], [5.844, 7.93, 0.842], [13.128, 1.582, 5.004], [3.276, 13.424, 7.513], [12.594, 11.122, 3.862], [4.178, 9.222, 13.17], [10.4, 10.597, 2.825], [6.105, 3.086, 13.042], [0.021, 9.085, 8.654], [9.392, 0.758, 9.086], [12.79, 6.995, 9.617], [1.049, 9.918, 10.793], [9.34, 2.179, 5.888], [12.189, 1.644, 11.331], [3.314, 11.087, 8.397], [9.218, 4.16, 12.453], [11.65, 6.08, 7.565], [11.224, 3.574, 2.004], [13.412, 13.327, 6.588], [2.739, 13.632, 3.774], [7.929, 13.409, 1.485], [4.934, 11.449, 10.283], [6.274, 3.594, 6.572], [1.906, 12.359, 5.734], [5.604, 1.59, 5.309], [1.438, 5.524, 8.792], [13.3, 8.188, 1.938], [11.359, 5.351, 12.219]], "Te": [[1.098, 1.036, 8.418], [5.334, 8.744, 3.333], [7.306, 2.302, 9.626], [6.143, 11.78, 0.371], [10.106, 1.493, 12.928], [4.981, 10.912, 6.362], [5.233, 5.51, 9.498], [3.64, 3.551, 12.245], [0.448, 8.001, 12.599], [8.452, 7.14, 7.097], [0.629, 5.165, 4.662], [10.696, 8.197, 1.72], [10.378, 12.567, 0.908], [0.452, 0.616, 2.748], [8.79, 11.911, 10.962], [13.206, 8.615, 4.714], [3.291, 5.538, 0.666], [2.236, 7.818, 7.888], [5.12, 2.103, 1.636], [7.361, 12.667, 3.94], [7.607, 6.334, 11.894], [12.956, 11.778, 11.255], [6.937, 11.368, 8.575], [10.745, 0.931, 4.093], [9.056, 4.889, 1.307], [3.268, 6.908, 4.04], [11.384, 5.177, 4.194], [2.505, 13.045, 12.703], [3.851, 0.81, 10.787], [3.152, 2.439, 4.753], [8.331, 6.215, 4.401], [2.408, 10.457, 2.388], [3.815, 4.002, 7.652], [5.809, 7.57, 7.654], [0.331, 2.406, 13.062], [9.963, 11.611, 6.609]]}}, "run_times": ["a learned potential's quench at 0.5 K/ps in LAMMPS, 4 melts to a run, 4 runs (400 atoms): 4,538 to 5,617 s each on 4 vCPUs (AMD EPYC, Intel Xeon).", "a learned potential's quench of 6 small cells in LAMMPS (79 atoms): 221 s on 4 vCPUs (AMD EPYC).", "r²SCAN-D3 relaxation, 6 runs (79 to 82 atoms): 166 to 471 s each on 16 vCPUs (AMD EPYC, Intel Xeon).", "r²SCAN-D3 single point, 6 runs (79 to 82 atoms): 13 to 16 s each on 16 vCPUs (Intel Xeon).", "HSE06 single point, 6 runs (79 to 82 atoms): 32 to 112 s each on 16 vCPUs (Intel Xeon)."]}